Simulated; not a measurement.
{"formula": "SrScZn4", "space_group": "P6/mmm", "property": "plasma frequency and Fermi velocity", "method": {"name": "r²SCAN", "program": "The DFT code and BoltzTraP2 26.3.1", "known_error": "In our tests on 28 metals, its plasma frequencies missed the measured ones by 13% in the median and were mostly too high, most of all in the magnets Fe and FeSn, at 1.7 and 2.6 times the measured."}, "notes": ["BoltzTraP2 interpolated the bands from 135 irreducible k-points. The sums over the Fermi surface are at 300 K, without spin–orbit coupling. The plasma frequency is Drude's, unscreened. All electrons are taken to have one mean free path λ, which isn't calculated. Correlations that make electrons heavier are left out."], "values": {"plasma_frequency_eV": 3.99, "rms_fermi_velocity_1e5_m_per_s": 5.35, "resistivity_times_mean_free_path_1e-16_ohm_m2": 17.9, "lowest_plasma_frequency_eV": 2.52, "highest_plasma_frequency_eV": 4.55, "resistivity_times_mean_free_path_along_best_axis_1e-16_ohm_m2": 14.4, "resistivity_times_mean_free_path_along_worst_axis_1e-16_ohm_m2": 34.3}, "structure": {"cell": {"a": 4.418, "c": 7.388}, "sites": [["Sr", "1a", 0, 0, 0], ["Sc", "1b", 0, 0, 0.5], ["Zn", "4h", "1/3", "2/3", 0.3145]], "relaxed_in": "r²SCAN", "starting_structure": "a guess, made by putting other elements into another crystal's structure, and relaxing or resizing it with learned potentials"}, "ground_state": {"method": "r²SCAN", "program": "dft", "energy_above_hull_meV_per_atom": 0, "magnetic_order": "none"}, "notes_on_the_results": {"notes": ["The plasma frequency is 4.55 eV in the ab plane and 2.52 along c, with a root mean square of 3.99. On their own k-mesh, these sums have 0.44 states per eV and atom at the Fermi level.", "The resistivity times λ is 14.4 × 10⁻¹⁶ Ω m² in the ab plane and 34.3 along c, with a harmonic mean of 17.9."]}, "run_times": {"this_property": ["r²SCAN single point with band energies, 2 runs (6 atoms, 486 k-points): 14 s (bands at 64 k-points) and 15 s (bands at 135 k-points) on 4 vCPUs (AMD EPYC).", "r²SCAN single point with band energies (6 atoms, 486 k-points, bands at 320 k-points): 12 s on 16 vCPUs (AMD EPYC).", "BoltzTraP2, band interpolation and Boltzmann transport, 2 runs (6 atoms, 5 bands): 6 s (64 irreducible k-points) and 8 s (135 irreducible k-points) on 4 vCPUs (AMD EPYC).", "Together these used 6.1 vCPU-minutes."]}}